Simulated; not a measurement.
{"film": "amorphous In–Ga–Zn oxide (In:Ga:Zn = 1:4:1)", "defect": "an added N₂ molecule", "series": "N₂ molecules in amorphous In–Ga–Zn oxide (In:Ga:Zn = 1:4:1), from site to site", "method": "Plane-wave PAW DFT in our DFT code, at the one k-point (¼, ¼, ¼) and at the film's own fixed lattice. r²SCAN found the structures, with the middle of a smooth cutoff at 330 eV in the searches and then at 540 eV. HSE06, DD-PBE0 and HISS are single points at those structures, at 510 eV. DD-PBE0 has 1/ε∞ = 0.294 of exact exchange, by the film's calculated ε∞, and HISS is a double range-separated hybrid. An even number of electrons was relaxed without spin, and then tested for a lower magnetic state in r²SCAN, but not in the hybrids. \"HSE06, relaxed\" is no single point, but has each structure converged again in HSE06. At each charge DFT relaxed starting structures about the site. Where a first round of those gave a form of the wanted sort, with an even number of electrons, a learned potential proposed more. The lowest form of that sort was taken, which needn't be the lowest in the cell. Where hops were searched, it then settled, step by step, into any lower minimum that it reaches with its charge kept, either over less than 0.2 eV or, if that minimum is no hop away, by a way no higher than its lowest hop. The film wasn't annealed about it. Only whole, neutral N₂ was searched. The first starts lay within about 3.5 Å of the chosen O, and were followed wherever they relaxed to. No dispersion correction was added, which would lower a molecule's energy in the film. Its turning and rattling are treated as harmonic vibrations, which is crude in a wide void. A hop moves the defect by over 1.5 Å, or changes which anions are bonded to each other. It keeps its charge all the way, and in r²SCAN has a barrier back of at least 0.15 eV. Ways on which the charge leaves for a band weren't aimed at, and don't count. A hop may only cross the void that it's in, and leaving that can take several times as much, so the lowest doesn't show how mobile it is. It starts beside its cell's widest void, so the barriers to leaving that are probably higher than those between narrower places. A hop's barrier is r²SCAN's highest saddle over the start, with no zero-point energy or correction for images. Where it has several, those within 0.1 eV of that one were tested too, and some lower ones, as where its prefactor is large. Its rate adds the waiting time over any of them that lengthens the wait by a quarter or more in some method. An untested one may still be the slowest. A rate is along that one way, and counts no time in any minimum but the start. A hop's end may fall further. A single hop may be undone, so these aren't the activation energies of diffusion. Climbing-image nudged elastic bands (NEBs) ran towards the likeliest neighbouring minima. A saddle was sought at each hump, and any that converged was relaxed down both sides, until saddles, or NEBs with no hump, joined the two ends, or a few rounds had run. The lowest hops found are given, with each sort of end in turn. Rates are from harmonic transition-state theory with quantum modes and no thermal expansion, times Skodje and Truhlar's tunnelling factor for a parabolic barrier. A prefactor is one saddle's rate divided by exp(−barrier/kT), so it includes the zero-point energy, which the barrier leaves out. Every method's rate has r²SCAN's prefactor, in which any other mode within 15 cm⁻¹ of zero counts as 15. The modes are the whole cell's, at the lower cutoff. Structures and charges are r²SCAN's. A way that was still unjoined after a few rounds of NEBs was dropped, unless those put it under every joined hop, in which case more were run. In, Ga and Zn count as bonded to O, F or N within 2.65, 2.35 and 2.5 Å, and to Cl within 0.35 more. Two anions are bonded within 2.1 Å, or 2.3 with Cl. A metal's count of O leaves out an added O₂. Its bond to O is broken or made if it passes that length by 0.15 Å on both sides.", "film's_making": "The film is modelled by 8 cubic, periodic and stoichiometric cells of 174 atoms, with no surface and no hydrogen of their own. A learned potential cooled each from a melt, at 10 K/ps from 1,900 to 700 K, at no pressure. r²SCAN relaxed the cells to zero pressure, though a cube keeps a shear stress of about 1 GPa, and aged them: it put a vacancy (neutral, and +2) or a proton at each O, or a hydride beside each metal atom, relaxed, undid that and relaxed again, and kept any form that was over 0.04 eV lower with no O–O or metal–metal bond. A wider search can still find lower ones. A sputtered or ALD film isn't made so, and its structure may differ.", "known_errors": "At 14 sites of seven such defects in two compositions, r²SCAN's search was repeated with about twice the starts and paths. Two, of F and Cl in an O's place, found lower starts and hadn't ended. Of the others' 14 lowest barriers, eight stayed within 0.05 eV, and six fell, by 3 to 23%, so a lower hop is often missed. Converged again in cells four times as large, in r²SCAN at the lower cutoff, 13 barriers moved by 0.06 eV (root mean square; 4% of their mean), and one of them by about 20%. Another, which moves 26 atoms, didn't converge there. At the same structures, 94 r²SCAN barriers, none of them O₂'s, differed in VASP by 0.05 eV (root mean square; 4% of their mean), and the oxide ion's by 9%. Against the RPA at the same structures, 131 barriers of F, Cl, N₂ and the oxide ion differed by 8% in r²SCAN, 4% in HSE06, 5% in DD-PBE0 and 14% in HISS (root mean squares, over their mean of 1.3 eV). These defects' prefactors weren't tested, and nor was the harmonic approximation.", "lab_check": "We know of no measured barrier or rate that is surely this defect's, so these values are unchecked.", "cell": {"atoms": "In12 Ga48 Zn12 O102", "side_Å": 12.95, "film's_density_g/cm³": 5.53}, "site": "cell 3, site 74, an O that was chosen beside its cell's widest void", "charges": [{"charge": "0", "start": {"it_is": "an N₂ molecule", "bonds": ["N–N at 1.097 Å"], "its_anions": [{"atom": "N", "its_metals_(and_how_many_O_each_has)": "none", "Bader_charge_e": -0.04}, {"atom": "N", "its_metals_(and_how_many_O_each_has)": "none", "Bader_charge_e": -0.09}]}, "search": "12 relaxations at neighbouring places, 16 NEBs and 13 saddles, some of which may be the same", "hops": [{"hop": "N₂ moves to another place", "its_move_Å": 3.58, "saddles_on_the_way": 4, "film's_change": {"furthest_move": "N by 4.05 Å", "move_over_0.5_Å": "2 N, 5 O and 1 Ga", "bonds_broken": "1 In–O and 2 Ga–O", "bonds_made": "3 Ga–O"}, "saddle": {"its_unstable_mode_moves_most": "N", "bonds": ["N–N at 1.098 Å"], "its_anions": [{"atom": "N", "its_metals_(and_how_many_O_each_has)": "none", "Bader_charge_e": -0.08}, {"atom": "N", "its_metals_(and_how_many_O_each_has)": "none", "Bader_charge_e": -0.04}], "atoms_within_3.5_Å_of_the_moving_N_xyz": "N 0.00 0.00 0.00; N -0.65 0.43 -0.78; O -0.25 -2.55 0.31; O -1.00 2.14 1.07; O 2.23 1.28 0.85; O 0.48 -1.51 -2.22; Ga 0.82 2.47 0.98; Ga -1.94 -1.99 -0.25; Zn -1.99 0.65 2.00; Ga 1.17 -2.50 -0.91; Ga 2.98 0.13 -0.35; O 2.54 -1.64 0.01; Ga 1.09 0.06 -2.87; O -2.51 -1.26 1.40; O -3.06 -0.65 -1.00; O 0.20 1.70 -2.97; O 2.68 0.51 -2.11; In -2.41 2.48 -0.45", "imaginary_wavenumber_cm⁻¹": 150}, "end": {"it_is": "an N₂ molecule", "bonds": ["N–N at 1.098 Å"], "its_anions": [{"atom": "N", "its_metals_(and_how_many_O_each_has)": "none", "Bader_charge_e": -0.08}, {"atom": "N", "its_metals_(and_how_many_O_each_has)": "In at 2.60 Å (4 O)", "Bader_charge_e": -0.05}]}, "end_over_the_start_eV": {"r²SCAN": 1.12, "HSE06": 1.07, "DD-PBE0": 1.04, "HISS": 1.03, "HSE06, relaxed": 1.07}, "barrier_eV": {"r²SCAN": 1.31, "HSE06": 1.26, "DD-PBE0": 1.24, "HISS": 1.21, "HSE06, relaxed": 1.27}, "barrier's_range_across_methods": {"eV": 0.1, "percent_of_their_mean": 8}, "zero-point_change_eV": 0.01, "other_saddles_that_slow_it": [{"over_r²SCAN's_highest_eV": {"r²SCAN": 0.0, "HSE06": -0.01, "DD-PBE0": -0.03, "HISS": -0.06}, "imaginary_wavenumber_cm⁻¹": 100, "zero-point_change_eV": 0.04, "prefactor_THz": {"100 °C": 2.3, "250 °C": 3.1, "400 °C": 3.4}}, {"over_r²SCAN's_highest_eV": {"r²SCAN": -0.02, "HSE06": -0.05, "DD-PBE0": -0.07, "HISS": -0.12}, "imaginary_wavenumber_cm⁻¹": 139, "zero-point_change_eV": 0.04, "prefactor_THz": {"100 °C": 2.7, "250 °C": 3.6, "400 °C": 4.1}}, {"over_r²SCAN's_highest_eV": {"r²SCAN": -0.04, "HSE06": -0.04, "DD-PBE0": -0.05, "HISS": -0.07}, "imaginary_wavenumber_cm⁻¹": 93, "zero-point_change_eV": 0.03, "prefactor_THz": {"100 °C": 4.1, "250 °C": 5.0, "400 °C": 5.5}}], "rates": {"100 °C": {"prefactor_THz": 20.0, "log10_of_the_rate_per_second": {"r²SCAN": -5.5, "HSE06": -4.8, "DD-PBE0": -4.3, "HISS": -3.5, "HSE06, relaxed": -4.8}, "range_in_decades": 2.0}, "250 °C": {"prefactor_THz": 23.0, "log10_of_the_rate_per_second": {"r²SCAN": -0.4, "HSE06": 0.2, "DD-PBE0": 0.5, "HISS": 1.1, "HSE06, relaxed": 0.1}, "range_in_decades": 1.5}, "400 °C": {"prefactor_THz": 24.0, "log10_of_the_rate_per_second": {"r²SCAN": 2.4, "HSE06": 2.9, "DD-PBE0": 3.1, "HISS": 3.6, "HSE06, relaxed": 2.8}, "range_in_decades": 1.1}}, "notes": ["Its rates count the other saddles given too, while the barrier and the prefactor beside them are those of r²SCAN's highest alone. A height over it is from single points at both saddles, as the search left them, with spin tested only at a narrow gap. Relaxed HSE06 takes HSE06's."]}], "barriers_of_the_other_hops_that_were_found,_in_r²SCAN_at_the_lower_cutoff_eV": [2.19, 2.63, 3.82]}], "note_on_the_runs": "A run of rough relaxations has up to four, with the time of all and the steps of the longest.", "run_times": ["rough r²SCAN relaxations of a search, in our DFT code, 3 runs (176 atoms): 1,463 to 1,724 s each on 4 vCPUs (Intel Xeon).", "rough r²SCAN bands, with their saddles and descents, in our DFT code, 16 runs (176 atoms): 360 to 4,367 s each on 4 vCPUs (AMD EPYC, AMD EPYC 9755, Intel Xeon).", "r²SCAN saddle search and single point, in our DFT code (176 atoms): 377 s on 8 vCPUs (AMD EPYC 9755).", "single points in HSE06, DD-PBE0, HISS, with the search for lower states, in our DFT code, 2 runs (176 atoms): 43 to 51 s each on one H100.", "HSE06 saddle search and single point, in our DFT code (176 atoms): 37 s on one H100.", "r²SCAN relaxation and single point, in our DFT code (176 atoms): 269 s on 8 vCPUs (AMD EPYC 9755).", "HSE06 relaxation and single point, in our DFT code (176 atoms): 28 s on one H100.", "the whole cell's rough r²SCAN force constants, by finite differences, in our DFT code, 5 runs (176 atoms): 223 to 305 s each on one H100.", "single points in r²SCAN, HSE06, DD-PBE0, HISS, with the search for lower states, in our DFT code, 4 runs (176 atoms): 47 to 94 s each on one H100."]}